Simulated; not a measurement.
{"formula": "Ba2MgAg", "space_group": "Cmcm", "property": "plasma frequency and Fermi velocity", "method": {"name": "r²SCAN", "program": "The DFT code and BoltzTraP2 26.3.1", "known_error": "In our tests on 28 metals, its plasma frequencies missed the measured ones by 13% in the median and were mostly too high, most of all in the magnets Fe and FeSn, at 1.7 and 2.6 times the measured."}, "notes": ["BoltzTraP2 interpolated the bands from 312 irreducible k-points. The sums over the Fermi surface are at 300 K, without spin–orbit coupling. The plasma frequency is Drude's, unscreened. All electrons are taken to have one mean free path λ, which isn't calculated. Correlations that make electrons heavier are left out."], "structure": {"cell": {"a": 10.569, "b": 8.36, "c": 6.658}, "sites": [["Ba", "8g", 0.179, 0.358, 0.25], ["Mg", "4a", 0, 0, 0], ["Ag", "4c", 0, 0.72, 0.25]], "relaxed_in": "r²SCAN", "starting_structure": "a guess, made by putting other elements into another crystal's structure, and relaxing or resizing it with learned potentials"}, "values": {"plasma_frequency_eV": 2.9, "rms_fermi_velocity_1e5_m_per_s": 3.4, "resistivity_times_mean_free_path_1e-16_ohm_m2": 21.3, "lowest_plasma_frequency_eV": 2.77, "highest_plasma_frequency_eV": 2.99, "resistivity_times_mean_free_path_along_best_axis_1e-16_ohm_m2": 20.3, "resistivity_times_mean_free_path_along_worst_axis_1e-16_ohm_m2": 23.6}, "ground_state": {"method": "r²SCAN", "program": "dft", "energy_above_hull_meV_per_atom": 41, "magnetic_order": "none"}, "notes_on_the_results": {"notes": ["The plasma frequency is 2.99 eV along b, 2.93 along a and 2.77 along c, with a root mean square of 2.90. On their own k-mesh, these sums have 1.03 states per eV and atom at the Fermi level.", "The resistivity times λ is 20.3 × 10⁻¹⁶ Ω m² along b, 20.4 along a and 23.6 along c, with a harmonic mean of 21.3."]}, "run_times": {"this_property": ["r²SCAN single point with band energies (8 atoms, 150 k-points, bands at 48 k-points): 14 s on 4 vCPUs (AMD EPYC).", "r²SCAN single point with band energies, 4 runs (8 atoms, 150 k-points): from 11 s (bands at 142 k-points) to 19 s (bands at 320 k-points) on 16 vCPUs (AMD EPYC), summing to 63 s.", "BoltzTraP2, band interpolation and Boltzmann transport, 3 runs (8 atoms): from 4 s (7 bands, 48 irreducible k-points) to 5 s (8 bands, 312 irreducible k-points) on 4 vCPUs (AMD EPYC), summing to 13 s.", "Together these used 19 vCPU-minutes."]}}